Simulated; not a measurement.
{"material": "Pnnm FeP₂(101) on Fd-3m Ge(100)", "family": "junctions of semiconductors and insulators", "design": {"substrate": "Ge", "film": "FeP2", "fit": 1}, "method": "One abrupt interface between two stoichiometric slabs in vacuum, at 0 K, with the film strained to the substrate. Indices are on the axes of each space group's standard setting. Each crystal was relaxed beforehand in r²SCAN+rVV10 in VASP. The learned potential PET-MAD ranked its faces and endings, and with D3 chose the arrangement, and but for magnetic metals and some other magnets set the film's thinning and inner displacements and each slab's far face, which DFT holds as they are. r²SCAN+rVV10 in our DFT code (PAW, 480 eV, dipole correction) relaxed up to 6 Å on each side of the interface, and the same atoms of each slab alone, for up to three pairs of endings. The values are those of the pair with the highest work of separation less the cost of its two cuts, which is the potential's less what the bare slabs gain in DFT. Band edges are those of the unstrained bulk crystals in HSE06, plus any spin–orbit shift from r²SCAN in VASP, lined up by the atoms' potentials in each slab's middle, and followed to the interface along any field there.", "check_against_measurements": {"summary": "The valence offsets were compared with published measurements on 103 pairs, whatever face was measured, and the conduction offsets on 40, many of them derived from measured gaps. They were 0.91 and 0.93 eV off (root mean square). Half of the valence offsets were within 0.38 eV, but 19 missed by over 1 eV, and the worst by 3.9 eV. Sorted afterwards, those with a face that is said to be made neutral by a partly filled plane, or with a warning of a field, did no better than predicting no change, and those with a gap of over 6 eV were about 1.2 eV off. The work and the dipole are unchecked. About a fifth of the library was added after this comparison: most of its magnets, ordered alloys and semimetals, every crystal of over 24 atoms, and those with Pr, Nd or a noble gas.", "properties": {"valence offset": {"bar": "missed, with a mean error in a change of 0.92 eV, against a bar of 0.35 and 1.76 for predicting no change", "least_change_taken_as_resolved": "0.95 eV"}, "conduction offset": {"bar": "missed, with a mean error in a change of 0.70 eV, against a bar of 0.35 and 1.42 for predicting no change", "least_change_taken_as_resolved": "0.95 eV"}}}, "known_limit": "Our DFT code often warns that a k-mesh, which is shifted off Γ, lacks the crystal's symmetry. For 107 bulk crystals with that warning, the HSE06 gaps were within 0.1 eV of VASP's. Its effect on the slabs is untested.", "warnings": ["Nothing tests how far the two crystals would react in time, or whether this interface could be grown. Other faces, endings or oxygen contents can give very different values."], "caution": "Some of these results are doubtful; see the notes after them.", "substrate": {"formula": "Ge", "space_group": "Fd-3m", "lattice_lengths_A": [5.658, 5.658, 5.658], "face": "(100)", "cells_in_the_ending": 1, "outer_planes_before_relaxing": "Ge, Ge at 1.4 Å, Ge at 2.8 Å", "hse06_gap_eV": 0.67, "r2scan_rvv10_gap_without_spin_orbit_coupling_eV": 0.44, "spin_orbit_coupling_included": true, "bare_ionisation_energy_eV": 4.52, "bare_electron_affinity_eV": 3.85}, "film": {"formula": "FeP2", "space_group": "Pnnm", "lattice_lengths_A": [4.918, 5.621, 2.711], "face": "(101)", "cells_in_the_ending": 1, "outer_planes_before_relaxing": "P₂, Fe₂ at 0.4 Å, P₂ at 0.8 Å, P₂ at 2.4 Å", "on_the_relaxed_bare_face": "each element's outermost atom lies at a depth of 0.0 Å for P and 0.3 Å for Fe", "note": "The lattice lengths are the unstrained crystal's, and the bare levels the strained film's.", "hse06_gap_eV": 1.61, "r2scan_rvv10_gap_without_spin_orbit_coupling_eV": 0.68, "spin_orbit_coupling_included": false, "bare_ionisation_energy_eV": 5.78, "bare_electron_affinity_eV": 4.16}, "fit": "1 cell of FeP₂(101) on 2 of Ge(100), with [010] along [001], in 32.0 Å² and 96 atoms; the film is strained by +0.8% and +0.7% in the plane and −0.1% along its normal", "values": {"valence_offset_eV": -1.16, "conduction_offset_eV": -0.22, "work_of_separation_J_per_m2": 2.15, "shortest_distance_across_A": 2.41, "interface_dipole_eV": 0.1, "alignment": "staggered (type II), with the lower conduction edge in FeP₂ and the higher valence edge in Ge"}, "standard_errors": {}, "definitions": {"valence_offset_eV": "The film's valence edge less the substrate's.", "conduction_offset_eV": "The film's conduction edge less the substrate's.", "work_of_separation_J_per_m2": "The energy to part the interface into two relaxed slabs, with the film still strained.", "shortest_distance_across_A": "The shortest distance between an atom of the substrate and one of the film.", "interface_dipole_eV": "How far joining raises the film's levels against the substrate's, from where a common vacuum level puts them."}, "search": ["the learned potential PET-MAD, with D3's dispersion, relaxed 32 placings, and has a work of separation of 2.09 J/m² for this one", "Ge ends, before relaxing and in one cell of its face, in Ge, Ge at 1.4 Å, Ge at 2.8 Å", "FeP₂ ends, before relaxing and in one cell of its face, in P₂, Fe₂ at 0.4 Å, P₂ at 0.8 Å, P₂ at 2.4 Å", "the far face of Ge, away from the interface, is capped with hydrogen, which the count of atoms includes"], "other_endings": [], "bonding": "shortest distance across 2.41 Å (Fe–Ge, the film's atom first); contacts within 1.17 times their covalent radii and 0.7 Å of both atoms' shortest: Fe–Ge 6.2 per nm² at 2.41–2.45 Å", "structure": {"cell_A": [[4.001, 4.001, 0.0], [-4.001, 4.001, 0.0], [0.0, 0.0, 60.48]], "symbols": "Ge Ge Ge Ge Ge Ge Ge Ge Ge Ge Ge Ge Ge Ge Ge Ge H H Ge Ge Ge Ge Ge Ge Ge Ge Ge Ge Ge Ge Ge Ge Ge Ge H H P P Fe Fe P P P P Fe Fe P P P P Fe Fe P P P P Fe Fe P P P P Fe Fe P P P P Fe Fe P P P P Fe Fe P P P P Fe Fe P P P P Fe Fe P P P P Fe Fe P P", "substrate_atoms": 36, "positions_from_the_learned_potential_A": [[0.01, 2.01, 8.25], [0.0, 0.01, 9.62], [-2.0, 4.01, 11.03], [2.0, 2.0, 12.45], [-0.0, 2.0, 13.87], [-0.0, 4.0, 15.28], [2.0, 4.0, 16.7], [-2.0, 6.0, 18.11], [0.0, 2.0, 19.53], [0.0, 0.0, 20.94], [-2.0, 4.0, 22.36], [-2.0, 6.0, 23.77], [-0.0, 2.0, 25.24], [0.0, 7.92, 26.62], [-2.01, 3.98, 28.07], [1.27, 2.01, 29.39], [1.19, 2.02, 7.3], [-1.19, 2.01, 7.31], [0.01, 6.01, 8.25], [0.0, 4.01, 9.62], [2.0, 4.01, 11.03], [-2.0, 2.0, 12.45], [-0.0, 6.0, 13.87], [-0.0, 8.0, 15.28], [-2.0, 4.0, 16.7], [-2.0, 2.0, 18.11], [0.0, 6.0, 19.53], [-0.0, 4.0, 20.94], [2.0, 4.0, 22.36], [2.0, 6.0, 23.77], [-0.0, 6.0, 25.14], [-0.01, 4.08, 26.62], [2.0, 3.98, 28.04], [-1.34, 1.97, 29.4], [1.19, 6.02, 7.3], [-1.19, 6.01, 7.31], [0.26, 0.71, 53.18], [-0.85, 3.6, 53.18], [-1.76, 5.54, 52.84], [2.31, 5.62, 52.84], [0.27, 6.51, 52.71], [1.34, 3.58, 52.7], [-0.7, 1.57, 50.95], [-1.72, 4.54, 50.95], [1.32, 2.54, 50.55], [1.3, 6.53, 50.55], [3.32, 3.47, 50.17], [0.38, 4.53, 50.17], [-1.62, 2.5, 48.61], [1.35, 1.46, 48.61], [0.39, 3.45, 48.21], [0.39, 7.46, 48.21], [2.4, 4.41, 47.8], [-0.57, 5.45, 47.8], [-2.55, 3.43, 46.24], [0.42, 2.39, 46.24], [-0.54, 4.39, 45.84], [3.46, 4.39, 45.84], [1.46, 5.34, 45.43], [-1.5, 6.38, 45.43], [-3.48, 4.37, 43.87], [-0.52, 3.32, 43.87], [-1.47, 5.32, 43.46], [2.53, 5.32, 43.46], [0.53, 6.27, 43.06], [1.57, 3.31, 43.06], [-0.41, 1.3, 41.49], [-1.45, 4.25, 41.5], [1.59, 2.25, 41.09], [1.59, 6.25, 41.09], [-0.4, 7.2, 40.69], [0.64, 4.25, 40.68], [-1.34, 2.23, 39.12], [-2.38, 5.19, 39.12], [0.66, 3.18, 38.72], [0.66, 7.18, 38.72], [2.67, 4.14, 38.31], [-0.29, 5.18, 38.31], [-2.28, 3.16, 36.75], [0.69, 2.12, 36.75], [-0.27, 4.11, 36.35], [3.73, 4.11, 36.35], [1.75, 5.07, 35.95], [-1.22, 6.1, 35.95], [-3.18, 4.09, 34.38], [-0.25, 3.03, 34.39], [-1.18, 5.01, 34.0], [2.83, 5.03, 34.01], [0.84, 5.99, 33.61], [1.85, 3.01, 33.62], [-0.08, 0.98, 31.94], [-1.17, 3.94, 31.89], [-2.05, 5.95, 31.69], [1.92, 5.89, 31.66], [-0.05, 6.79, 31.42], [1.04, 3.92, 31.45]], "relaxed_positions_A": [[0.01, 2.01, 8.25], [0.0, 0.01, 9.62], [-2.0, 4.01, 11.03], [2.0, 2.0, 12.45], [0.0, 2.0, 13.87], [0.0, 4.0, 15.28], [2.0, 4.0, 16.7], [-2.0, 6.0, 18.11], [0.0, 2.0, 19.53], [0.0, 0.0, 20.94], [-2.0, 4.0, 22.36], [-2.0, 6.0, 23.77], [-0.01, 2.02, 25.23], [-0.01, 7.95, 26.6], [-2.01, 4.02, 28.05], [1.25, 2.07, 29.36], [1.19, 2.02, 7.3], [-1.19, 2.01, 7.31], [0.01, 6.01, 8.25], [0.0, 4.01, 9.62], [2.0, 4.01, 11.03], [-2.0, 2.0, 12.45], [0.0, 6.0, 13.87], [0.0, 8.0, 15.28], [-2.0, 4.0, 16.7], [-2.0, 2.0, 18.11], [0.0, 6.0, 19.53], [0.0, 4.0, 20.94], [2.0, 4.0, 22.36], [2.0, 6.0, 23.77], [0.0, 6.02, 25.13], [-0.02, 4.11, 26.6], [1.99, 4.04, 28.01], [-1.35, 2.02, 29.37], [1.19, 6.02, 7.3], [-1.19, 6.01, 7.31], [0.32, 0.62, 53.22], [-0.79, 3.5, 53.22], [-1.7, 5.45, 52.89], [2.37, 5.53, 52.88], [0.33, 6.42, 52.75], [1.41, 3.49, 52.75], [-0.63, 1.48, 50.99], [-1.66, 4.45, 50.99], [1.38, 2.45, 50.59], [1.37, 6.44, 50.59], [3.38, 3.37, 50.21], [0.44, 4.43, 50.21], [-1.55, 2.41, 48.65], [1.41, 1.36, 48.66], [0.45, 3.36, 48.25], [0.45, 7.36, 48.25], [2.46, 4.32, 47.85], [-0.5, 5.36, 47.84], [-2.49, 3.34, 46.28], [0.48, 2.3, 46.28], [-0.48, 4.29, 45.88], [3.52, 4.29, 45.88], [1.53, 5.25, 45.47], [-1.44, 6.29, 45.47], [-3.42, 4.27, 43.91], [-0.45, 3.23, 43.91], [-1.41, 5.23, 43.51], [2.59, 5.23, 43.51], [0.59, 6.18, 43.1], [1.63, 3.22, 43.1], [-0.35, 1.2, 41.54], [-1.39, 4.16, 41.54], [1.66, 2.16, 41.13], [1.66, 6.16, 41.13], [-0.34, 7.11, 40.73], [0.7, 4.15, 40.73], [-1.28, 2.14, 39.16], [-2.32, 5.09, 39.17], [0.72, 3.09, 38.76], [0.72, 7.09, 38.76], [2.73, 4.04, 38.36], [-0.23, 5.09, 38.35], [-2.21, 3.07, 36.79], [0.75, 2.02, 36.79], [-0.21, 4.02, 36.39], [3.79, 4.02, 36.39], [1.8, 4.97, 36.0], [-1.16, 6.01, 35.99], [-3.14, 4.01, 34.42], [-0.2, 2.96, 34.42], [-1.14, 4.94, 34.02], [2.86, 4.96, 34.02], [0.86, 5.9, 33.65], [1.91, 2.95, 33.66], [-0.09, 0.97, 31.96], [-1.19, 3.92, 31.88], [-2.04, 5.95, 31.71], [1.89, 5.86, 31.65], [-0.07, 6.76, 31.42], [1.02, 3.89, 31.42]], "largest_force_eV_per_A": 0.051}, "notes_on_the_results": {"warnings": ["The slab of FeP₂ carries a field, by which its levels are put 0.23 eV lower at the interface than in its middle. The values are less sure for that.", "Alone, the slab of FeP₂ has states deep in its gap, as a face that isn't fully reconstructed does. Its bare levels, the dipole and the work may therefore be far from a real surface's, and so may the line-up where the crystals hardly bond."]}, "run_times": ["structure search with the learned potential PET-MAD and D3 (96 atoms): 170 s on 16 vCPUs (AMD EPYC).", "r²SCAN+rVV10 potentials and edges of a bulk crystal in our DFT code, 2 runs (2 to 6 atoms): 3 to 7 s each on 16 vCPUs (AMD EPYC).", "HSE06 band edges of a bulk crystal in our DFT code, 2 runs (2 to 6 atoms): 4 to 6 s each on 16 vCPUs (AMD EPYC).", "r²SCAN+rVV10 relaxation of a slab in our DFT code, 3 runs (36 to 96 atoms): 40 to 404 s each on 16 vCPUs (AMD EPYC).", "r²SCAN+rVV10 single point of a slab in our DFT code, 3 runs (36 to 96 atoms): 16 to 131 s each on 16 vCPUs (AMD EPYC)."]}